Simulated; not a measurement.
{"series": "Adsorption of the compounds MCl4 on GaN(0001), with OH on three in four of the top Ga atoms and H₂O on the rest, beyond DFT", "what_changes": "the central atom M", "about": "These values are gathered from the members' own records, and the series may have further members that aren't given here. A pair of members is compared in the methods that have both. The methods disagree on it if two put it in opposite orders, each by more than any stated margin, and it's otherwise too close to tell if one is within that margin. Signs are counted likewise. A percentage is null where the mean size is within the margin. Agreement between methods doesn't show that they're right.", "quantities": [{"quantity": "adsorption energy, in eV", "methods_and_checks": ["Plane-wave PAW DFT, with one adsorbate in a periodic slab's cell. A learned potential proposed the poses, r²SCAN+rVV10 relaxed the best, and the other functionals took its lowest structure, which they relaxed again on metals and left as it was elsewhere, so another form may be lower in them. Each value is for the lowest structure found in which the adsorbate stays whole, counted from the clean slab and the free adsorbate, and is negative for binding. A member that reacted in every start, or in effect in its lowest structure, is missing. Reactions weren't searched for and no barrier was calculated, so a member with no remark on a lower product may be only metastable too. Members can also differ in their cell, as each one's coverage shows, and unlike surfaces in their slab's thickness and in how fully they're ended. The methods beyond DFT are single points on r²SCAN+rVV10's structures. The RPA takes the whole slab and PBEsol's orbitals, and rSE adds renormalised single excitations. A CCSD(T)-corrected value is RPA+rSE's on the slab, or failing that r²SCAN+rVV10's, plus CCSD(T)'s difference from it on a capped cluster."], "members": [{"member": "SiCl4", "note": "1.0 per nm²; Si bonded to the surface's O at 1.60 Å, hydrogen-bonded, with 1 Si–Cl bond much stretched, with 3 O–H bonds of the slab opened; counted from a metastable form of the clean slab; the search also met a lower product of a reaction, at -1.69 eV in r²SCAN+rVV10; in r²SCAN+rVV10 its class is unchecked against measurements; its own record has a doubt; in RPA+rSE its class is unchecked against measurements; a value beyond DFT has a doubt", "RPA+rSE": -0.53, "RPA": -0.27, "r²SCAN+rVV10": -0.76, "rev-vdW-DF2": -0.61, "RPBE-D3": -0.23, "HSE06-D3": -0.93, "ωB97M-V": -0.56}, {"member": "TiCl4", "note": "1.0 per nm²; Ti bonded to the surface's O at 1.77 Å, hydrogen-bonded, with 1 Ti–Cl bond much stretched, with 1 Ga–O and 2 O–H bonds of the slab opened; counted from a metastable form of the clean slab; in r²SCAN+rVV10 its class is unchecked against measurements; its own record has a doubt; in RPA+rSE its class is unchecked against measurements", "RPA+rSE": -1.56, "RPA": -1.1, "r²SCAN+rVV10": -1.51, "rev-vdW-DF2": -1.0, "RPBE-D3": -0.84, "HSE06-D3": -1.6, "ωB97M-V": -1.51}, {"member": "HfCl4", "note": "1.0 per nm²; Hf bonded to the surface's O at 2.19 Å, hydrogen-bonded, with 1 O–H bond of the slab opened; counted from a metastable form of the clean slab; in r²SCAN+rVV10 its class is unchecked against measurements; in RPA+rSE its class is unchecked against measurements", "RPA+rSE": -2.23, "RPA": -1.95, "r²SCAN+rVV10": -2.25, "rev-vdW-DF2": -1.8, "RPBE-D3": -1.44, "HSE06-D3": -2.41, "ωB97M-V": -2.4}], "agreement": {"margin": 0.05, "all methods": {"on_each_member's_sign": {"agree": 3, "disagree": 0}, "on_each_pair's_order": {"agree": 3, "disagree": 0}}, "RPA against RPA+rSE": {"on_each_member's_sign": {"agree": 3, "disagree": 0}, "on_each_pair's_order": {"agree": 3, "disagree": 0}, "mean_difference": 0.333, "mean_absolute_difference_as_percent_of_the_mean_size": 23.1, "mean_absolute_difference_in_changes_between_members_as_percent_of_their_mean_size": 11.8}, "r²SCAN+rVV10 against RPA+rSE": {"on_each_member's_sign": {"agree": 3, "disagree": 0}, "on_each_pair's_order": {"agree": 3, "disagree": 0}, "mean_difference": -0.0667, "mean_absolute_difference_as_percent_of_the_mean_size": 6.9, "mean_absolute_difference_in_changes_between_members_as_percent_of_their_mean_size": 16.5}, "rev-vdW-DF2 against RPA+rSE": {"on_each_member's_sign": {"agree": 3, "disagree": 0}, "on_each_pair's_order": {"agree": 3, "disagree": 0}, "mean_difference": 0.303, "mean_absolute_difference_as_percent_of_the_mean_size": 24.8, "mean_absolute_difference_in_changes_between_members_as_percent_of_their_mean_size": 37.6}, "RPBE-D3 against RPA+rSE": {"on_each_member's_sign": {"agree": 3, "disagree": 0}, "on_each_pair's_order": {"agree": 3, "disagree": 0}, "mean_difference": 0.603, "mean_absolute_difference_as_percent_of_the_mean_size": 41.9, "mean_absolute_difference_in_changes_between_members_as_percent_of_their_mean_size": 28.8}, "HSE06-D3 against RPA+rSE": {"on_each_member's_sign": {"agree": 3, "disagree": 0}, "on_each_pair's_order": {"agree": 3, "disagree": 0}, "mean_difference": -0.207, "mean_absolute_difference_as_percent_of_the_mean_size": 14.4, "mean_absolute_difference_in_changes_between_members_as_percent_of_their_mean_size": 21.2}, "ωB97M-V against RPA+rSE": {"on_each_member's_sign": {"agree": 3, "disagree": 0}, "on_each_pair's_order": {"agree": 3, "disagree": 0}, "mean_difference": -0.05, "mean_absolute_difference_as_percent_of_the_mean_size": 5.8, "mean_absolute_difference_in_changes_between_members_as_percent_of_their_mean_size": 12.9}}}]}